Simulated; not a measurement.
{"material": "R-3m As(0001) on P6₃/mmc InGaO₃(0001)", "family": "metals on semiconductors and insulators", "design": {"substrate": "InGaO3", "film": "As", "fit": 1}, "method": "One abrupt interface between two stoichiometric slabs in vacuum, at 0 K, with the film strained to the substrate. Indices are on the axes of each space group's standard setting. Each crystal was relaxed beforehand in r²SCAN+rVV10 in VASP. The learned potential PET-MAD ranked its faces and endings, and with D3 chose the arrangement, and but for magnetic metals and some other magnets set the film's thinning and inner displacements and each slab's far face, which DFT holds as they are. r²SCAN+rVV10 in our DFT code (PAW, 480 eV, dipole correction) relaxed up to 6 Å on each side of the interface, and the same atoms of each slab alone, for up to three pairs of endings. The values are those of the pair with the highest work of separation less the cost of its two cuts, which is the potential's less what the bare slabs gain in DFT. Band edges are those of the unstrained bulk crystals in HSE06, plus any spin–orbit shift from r²SCAN in VASP, lined up by the atoms' potentials in each slab's middle, and followed to the interface along any field there.", "check_against_measurements": {"summary": "The barriers were compared with published measurements on 249 pairs, whatever face was measured and with a pair's two barriers related by its measured gap, and were 0.45 eV off for electrons and 0.53 for holes (root mean square), with the largest misses on wide gaps. Their differences between two substrates under one metal beat predicting none, though for electrons only narrowly without the gaps of over 5 eV, but those between two metals on one substrate didn't: they were 0.44 eV off against 0.38, though 70% of those measured at 0.2 eV or more had the right sign. The works were compared with those of 62 pairs, mostly from liquid drops on ceramics or glass and then raised by 28% (the median by which the solid metals' calculated surface energies exceed their liquids' measured surface tensions), and were 0.76 J/m² too high on average, most of all on nitrides, SiC and diamond, and their differences were worse than predicting none (1.04 against 0.54 J/m²). The dipole is unchecked. Where two metals' barriers were calculated to differ by 0.65 eV or more, the measured difference was typically a third of that, so a ranking of metals is the calculation's, and may not hold in real contacts. The 25 electron barriers that were calculated at 0.6 eV or less, with 1.5 eV or more for holes, were 0.5 eV too low on average. About a fifth of the library was added after this comparison: most of its magnets, ordered alloys and semimetals, every crystal of over 24 atoms, and those with Pr, Nd or a noble gas. Eleven electron barriers with those metals, seven of them Cr's, were then 0.77 eV off, or 0.43 without Cr on BN, which was 2.2 eV too low. Three more were stopped unfinished.", "properties": {"electron barrier": {"bar": "missed, with an error in a change of substrate of 0.63 eV, against a bar of 0.40 and 1.31 for predicting no change", "least_change_taken_as_resolved": "0.65 eV"}, "hole barrier": {"bar": "missed, with an error in a change of substrate of 0.80 eV, against a bar of 0.40 and 1.71 for predicting no change", "least_change_taken_as_resolved": "0.8 eV"}}, "failed": {"a barrier's change between two metals on one substrate": "an error of 0.44 eV, against a bar of 0.40 and 0.38 for predicting no change", "work of separation": "an error in a change of 1.04 J/m², against a bar of 0.45 and 0.54 for predicting no change"}}, "known_limit": "Against measurements of liquid metals on crystals with a gap, this method's works of separation did worse than predicting no change. They are those of ideal, clean faces, and can be many times the measured ones, above all on diamond, SiC and nitrides.", "warnings": ["Nothing tests how far the two crystals would react in time, or whether this interface could be grown. Other faces, endings or oxygen contents can give very different values."], "caution": "Some of these results are doubtful; see the notes after them.", "substrate": {"formula": "InGaO3", "space_group": "P6_3/mmc", "lattice_lengths_A": [3.322, 3.322, 12.027], "face": "(0001)", "cells_in_the_ending": 2, "outer_planes_before_relaxing": "GaO, O₂ at 2.0 Å", "on_the_relaxed_bare_face": "each element's outermost atom lies at a depth of 0.0 Å for O, 0.7 Å for Ga and 3.5 Å for In", "hse06_gap_eV": 3.3, "r2scan_rvv10_gap_without_spin_orbit_coupling_eV": 2.19, "spin_orbit_coupling_included": true, "bare_ionisation_energy_eV": 8.01, "bare_electron_affinity_eV": 4.71}, "film": {"formula": "As", "space_group": "R-3m", "lattice_lengths_A": [3.765, 3.765, 10.711], "face": "(0001)", "cells_in_the_ending": 1, "outer_planes_before_relaxing": "As, As at 1.3 Å", "note": "The lattice lengths are the unstrained crystal's, and the bare levels the strained film's.", "bare_work_function_eV": 4.61}, "fit": "3 cells of As(0001) on 4 of InGaO₃(0001), with [1-100] along [11-20], in 38.2 Å² and 84 atoms; the film is strained by +1.9% and +1.9% in the plane and −4.0% along its normal", "values": {"electron_barrier_eV": -0.29, "hole_barrier_eV": 3.59, "work_of_separation_J_per_m2": 0.37, "shortest_distance_across_A": 2.93, "interface_dipole_eV": 0.19}, "standard_errors": {"electron_barrier_eV": 0.29, "hole_barrier_eV": 0.29, "interface_dipole_eV": 0.29}, "definitions": {"electron_barrier_eV": "The substrate's conduction edge less the Fermi level.", "hole_barrier_eV": "The Fermi level less the substrate's valence edge.", "work_of_separation_J_per_m2": "The energy to part the interface into two relaxed slabs, with the film still strained.", "shortest_distance_across_A": "The shortest distance between an atom of the substrate and one of the film.", "interface_dipole_eV": "How far joining raises the film's levels against the substrate's, from where a common vacuum level puts them.", "standard_errors": "Rough allowances for tied endings, a field in a slab, charge in r²SCAN's bands or a semimetal's gap on the k-mesh. They aren't statistical, and leave out the method's own error."}, "search": ["the learned potential PET-MAD, with D3's dispersion, relaxed 32 placings, and has a work of separation of 0.47 J/m² for this one", "InGaO₃(0001) is made neutral by a partly filled outer plane, and ends, before relaxing and in 2 cells of its face, in GaO, O₂ at 2.0 Å", "As ends, before relaxing and in one cell of its face, in As, As at 1.3 Å"], "other_endings": [], "bonding": "shortest distance across 2.93 Å (As–O, the film's atom first); contacts within 1.17 times their covalent radii and 0.7 Å of both atoms' shortest: none", "structure": {"cell_A": [[-6.643, 0.0, 0.0], [3.322, -5.753, 0.0], [0.0, 0.0, 46.08]], "symbols": "Ga O O O In In O O Ga O Ga O O O In In O O Ga O Ga O O O In In O O O Ga Ga O O O In In O O Ga O Ga O O O In In O O Ga O Ga O O O In In O O O Ga As As As As As As As As As As As As As As As As As As As As As As As As", "substrate_atoms": 60, "positions_from_the_learned_potential_A": [[-1.29, -4.58, 7.33], [-2.06, -3.11, 6.63], [-0.04, -1.94, 9.2], [-1.62, -4.77, 9.11], [1.62, -2.9, 10.15], [-1.63, -2.86, 10.31], [-1.67, -0.96, 11.32], [-3.31, -3.83, 11.24], [-1.66, -0.96, 13.23], [1.66, -2.88, 13.23], [-3.32, -3.84, 13.23], [-1.66, -2.88, 13.23], [-1.66, -0.96, 15.19], [-3.32, -3.84, 15.19], [1.66, -2.88, 16.24], [-1.66, -2.88, 16.24], [-0.0, -1.92, 17.29], [-1.66, -4.79, 17.29], [-0.0, -1.92, 19.25], [1.66, -2.88, 19.25], [-1.66, -4.79, 19.25], [-1.66, -2.88, 19.25], [-0.07, -1.93, 21.18], [-1.6, -4.78, 21.27], [1.67, -2.91, 22.06], [-1.71, -2.85, 22.4], [-1.67, -0.62, 23.45], [-3.37, -4.03, 23.33], [1.64, -3.62, 25.61], [2.43, -5.08, 24.79], [-2.95, -1.71, 7.33], [-3.72, -0.23, 6.63], [1.62, -4.82, 9.2], [-3.28, -1.89, 9.11], [-0.04, -0.02, 10.15], [0.03, -5.73, 10.31], [-0.01, -3.84, 11.32], [-4.97, -0.95, 11.24], [-0.0, -3.84, 13.23], [0.0, 0.0, 13.23], [-4.98, -0.96, 13.23], [-3.32, 0.0, 13.23], [-0.0, -3.84, 15.19], [-4.98, -0.96, 15.19], [0.0, 0.0, 16.24], [-3.32, 0.0, 16.24], [1.66, -4.79, 17.29], [-3.32, -1.92, 17.29], [1.66, -4.79, 19.25], [0.0, 0.0, 19.25], [-3.32, -1.92, 19.25], [-3.32, 0.0, 19.25], [1.59, -4.81, 21.18], [-3.26, -1.9, 21.27], [0.01, -0.03, 22.07], [-0.05, -5.72, 22.4], [-0.0, -3.49, 23.44], [-5.02, -1.16, 23.32], [0.04, -0.72, 25.6], [0.79, -2.19, 24.79], [-0.54, -1.8, 39.45], [1.67, -5.64, 38.18], [0.56, -3.73, 35.99], [-0.54, -1.81, 34.74], [1.67, -5.64, 32.56], [0.56, -3.73, 31.3], [-0.54, -1.8, 29.07], [1.66, -5.65, 27.82], [-3.86, -3.72, 39.45], [-4.97, -1.8, 38.18], [-2.76, -5.64, 35.99], [-3.86, -3.72, 34.74], [-4.98, -1.81, 32.56], [-2.75, -5.64, 31.3], [-3.86, -3.72, 29.06], [-4.95, -1.79, 27.82], [-0.54, -5.64, 39.45], [-1.65, -3.72, 38.18], [-2.76, -1.81, 35.99], [-0.54, -5.64, 34.74], [-1.65, -3.73, 32.56], [-2.76, -1.81, 31.31], [-0.55, -5.61, 29.1], [-1.65, -3.72, 27.82]], "relaxed_positions_A": [[-1.29, -4.58, 7.33], [-2.06, -3.11, 6.63], [-0.04, -1.94, 9.2], [-1.62, -4.77, 9.11], [1.62, -2.9, 10.15], [-1.63, -2.86, 10.31], [-1.67, -0.96, 11.32], [-3.31, -3.83, 11.24], [-1.66, -0.96, 13.23], [1.66, -2.88, 13.23], [-3.32, -3.84, 13.23], [-1.66, -2.88, 13.23], [-1.66, -0.96, 15.19], [-3.32, -3.84, 15.19], [1.66, -2.88, 16.24], [-1.66, -2.88, 16.24], [0.0, -1.92, 17.29], [-1.66, -4.79, 17.29], [0.0, -1.92, 19.25], [1.66, -2.88, 19.25], [-1.66, -4.79, 19.25], [-1.66, -2.88, 19.25], [-0.06, -1.94, 21.17], [-1.6, -4.77, 21.26], [1.67, -2.92, 22.07], [-1.72, -2.84, 22.42], [-1.67, -0.63, 23.44], [-3.38, -4.02, 23.32], [1.65, -3.63, 25.58], [2.44, -5.08, 24.8], [-2.95, -1.71, 7.33], [-3.72, -0.23, 6.63], [1.62, -4.82, 9.2], [-3.28, -1.89, 9.11], [-0.04, -0.02, 10.15], [0.03, -5.73, 10.31], [-0.01, -3.84, 11.32], [-4.97, -0.95, 11.24], [0.0, -3.84, 13.23], [0.0, 0.0, 13.23], [-4.98, -0.96, 13.23], [-3.32, 0.0, 13.23], [0.0, -3.84, 15.19], [-4.98, -0.96, 15.19], [0.0, 0.0, 16.24], [-3.32, 0.0, 16.24], [1.66, -4.79, 17.29], [-3.32, -1.92, 17.29], [1.66, -4.79, 19.25], [0.0, 0.0, 19.25], [-3.32, -1.92, 19.25], [-3.32, 0.0, 19.25], [1.6, -4.82, 21.17], [-3.26, -1.9, 21.26], [0.01, -0.04, 22.08], [-0.05, -5.71, 22.41], [-0.0, -3.5, 23.43], [-5.02, -1.15, 23.31], [0.04, -0.72, 25.57], [0.8, -2.19, 24.79], [-0.53, -1.8, 39.49], [1.68, -5.64, 38.23], [0.57, -3.73, 36.04], [-0.53, -1.81, 34.79], [1.68, -5.65, 32.61], [0.57, -3.74, 31.36], [-0.54, -1.81, 29.12], [1.66, -5.65, 27.87], [-3.85, -3.72, 39.49], [-4.96, -1.8, 38.23], [-2.75, -5.65, 36.04], [-3.85, -3.73, 34.79], [-4.97, -1.81, 32.61], [-2.75, -5.65, 31.36], [-3.85, -3.72, 29.12], [-4.95, -1.8, 27.87], [-0.53, -5.64, 39.49], [-1.64, -3.72, 38.23], [-2.75, -1.81, 36.04], [-0.53, -5.64, 34.79], [-1.64, -3.73, 32.61], [-2.75, -1.82, 31.36], [-0.55, -5.62, 29.15], [-1.65, -3.73, 27.83]], "largest_force_eV_per_A": 0.015}, "notes_on_the_results": {"warnings": ["InGaO₃'s bare levels, and so the dipole, are those of its partly filled plane, and may be far from a real surface's. So may the line-up, where the crystals hardly bond.", "The Fermi level has reached r²SCAN's own conduction band, whose carriers hold it back, so the barriers are less sure. The edges are read just behind the relaxed atoms.", "A negative barrier's size isn't reliable, since the edges were corrected after the charge had settled, and the k-mesh misses the band's extremum. It means that there is little or no barrier, and that the other is about the gap.", "As has few states at its Fermi level, which its faces, strain or doping can therefore move, and it's calculated without spin–orbit coupling.", "The joined cell has rearranged, moving an atom of Ga in InGaO₃ by 1.6 Å, and another search could end elsewhere."]}, "run_times": ["structure search with the learned potential PET-MAD and D3 (84 atoms): 159 s on 16 vCPUs (AMD EPYC).", "r²SCAN+rVV10 potentials and edges of a bulk crystal in our DFT code (10 atoms): 6 s on 16 vCPUs (AMD EPYC).", "HSE06 band edges of a bulk crystal in our DFT code (10 atoms): 8 s on 16 vCPUs (AMD EPYC).", "r²SCAN+rVV10 relaxation of a slab in our DFT code, 3 runs (24 to 84 atoms): 13 to 221 s each on 16 vCPUs (AMD EPYC).", "r²SCAN+rVV10 single point of a slab in our DFT code (84 atoms): 397 s on 60 vCPUs (AMD EPYC).", "r²SCAN+rVV10 single point of a slab in our DFT code, 2 runs (24 to 60 atoms): 40 to 223 s each on 16 vCPUs (AMD EPYC, Intel Xeon)."]}